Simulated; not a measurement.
{"material": "amorphous As₃₆Ge₁₂Te₅₂", "family": "chalcogenide glasses", "design": {"Ge": 12, "As": 36, "Sb": 0, "Si": 0, "Ga": 0, "chalcogens": {"Te": 100}}, "nominal_atomic_percent": {"As": 36, "Ge": 12, "Te": 52.0}, "method": "One small cell of this glass, which a learned potential quenched from the melt. r²SCAN-D3 in the DFT code relaxed the atoms without spin, in a cell whose volume the potential had set, and HSE06 was run on the result. A gap lies between a cell's highest filled and lowest empty levels at Γ. The gap without tail states leaves about four orbitals per hundred atoms out of each band. The formation energy is from the elements' crystals, with no correction. The quench is many orders of magnitude faster than any real melt's, and the glass has no hydrogen or pores, so a deposited film may be denser or lighter. This composition may crystallise or unmix when it is really melted. In tests r²SCAN-D3 lowered the potential's resting cells by 20 to 75 meV/atom, so the potential's structures are approximate.", "check_against_measurements": "None of these values has been checked against measurements.", "atoms_in_the_cell": {"As": 30, "Ge": 10, "Te": 43}, "shows_crystalline_order": false, "formation_energy_ev_per_atom": 0.1, "r2scan_gap_ev": 0.169, "r2scan_gap_without_tail_states_ev": 0.999, "hse06_gap_ev": 0.263, "hse06_gap_without_tail_states_ev": 1.316, "relaxation": {"converged": true, "steps": 11, "energy_change_ev": -2.087, "largest_force_left_ev_per_angstrom": 0.044}, "structure_from_the_learned_potential": {"cubic_cell_side_angstrom": 13.933, "positions_angstrom": {"As": [[9.507, 1.977, 13.327], [2.17, 0.307, 1.029], [5.424, 2.85, 11.0], [6.137, 3.919, 5.329], [12.218, 5.249, 4.797], [0.604, 3.876, 10.27], [1.133, 6.905, 8.776], [10.36, 13.724, 0.35], [4.938, 7.835, 8.949], [4.041, 0.208, 2.677], [9.409, 13.173, 7.914], [2.661, 5.224, 9.846], [5.601, 8.643, 0.737], [1.787, 11.951, 5.059], [12.152, 1.662, 8.98], [1.943, 9.703, 6.137], [8.971, 8.562, 12.94], [11.823, 10.601, 3.425], [6.702, 7.538, 12.686], [2.107, 7.142, 0.971], [11.849, 6.446, 6.952], [9.081, 13.841, 2.45], [9.616, 8.826, 10.558], [10.391, 8.395, 6.55], [3.633, 1.905, 12.471], [13.111, 5.917, 10.008], [4.494, 1.743, 8.962], [0.317, 11.035, 0.732], [9.7, 3.166, 6.162], [0.29, 13.085, 2.202]], "Ge": [[8.055, 11.915, 13.308], [10.498, 12.601, 4.064], [8.233, 6.759, 7.599], [10.373, 8.674, 4.07], [12.61, 0.581, 1.029], [6.708, 0.766, 11.373], [11.408, 11.787, 8.567], [10.794, 1.103, 6.999], [7.977, 10.631, 9.827], [1.571, 2.695, 1.454]], "Te": [[0.858, 8.386, 3.003], [7.362, 2.27, 6.969], [7.598, 11.383, 2.026], [13.337, 7.267, 12.235], [11.23, 10.824, 11.012], [4.114, 6.817, 6.615], [0.605, 12.04, 12.259], [11.68, 3.325, 12.634], [9.228, 1.038, 10.836], [12.3, 0.249, 5.076], [12.453, 10.06, 6.9], [10.181, 6.141, 13.048], [11.106, 6.532, 2.81], [2.159, 3.99, 13.187], [12.993, 2.892, 2.168], [3.089, 3.796, 3.265], [6.037, 10.548, 11.702], [2.393, 0.945, 10.348], [7.859, 8.859, 3.422], [0.762, 6.284, 4.803], [3.437, 12.94, 6.826], [5.754, 12.844, 9.797], [3.25, 9.128, 13.595], [4.323, 9.18, 5.062], [13.408, 0.798, 12.483], [4.486, 6.531, 1.924], [11.635, 10.487, 0.826], [6.476, 0.085, 13.854], [2.706, 10.689, 8.488], [6.695, 2.893, 2.936], [13.84, 3.237, 7.757], [7.763, 6.013, 5.066], [3.522, 11.576, 3.091], [10.181, 4.786, 8.264], [1.261, 8.793, 10.583], [2.938, 1.418, 4.768], [6.705, 9.424, 7.758], [6.569, 5.859, 9.514], [8.675, 11.844, 5.784], [7.641, 5.282, 13.788], [3.436, 3.94, 7.696], [13.496, 13.351, 8.819], [9.448, 2.745, 2.835]]}}, "structure_relaxed_by_dft": {"cubic_cell_side_angstrom": 13.933, "positions_angstrom": {"As": [[9.432, 2.155, 13.175], [2.108, 0.316, 1.137], [5.213, 2.895, 11.151], [6.114, 4.02, 5.391], [12.34, 5.183, 4.829], [0.412, 3.86, 10.138], [1.113, 6.917, 8.735], [10.254, 13.891, 0.276], [5.19, 7.966, 9.041], [3.894, 0.29, 2.842], [9.362, 13.023, 7.961], [2.514, 5.179, 9.812], [5.681, 8.422, 0.556], [1.763, 12.144, 5.393], [12.205, 1.438, 8.91], [2.071, 9.781, 6.189], [9.064, 8.372, 12.764], [11.851, 10.673, 3.329], [6.891, 7.204, 12.549], [2.364, 6.83, 1.141], [11.905, 6.432, 6.92], [9.0, 0.094, 2.4], [9.465, 8.74, 10.414], [10.439, 8.389, 6.37], [3.32, 1.902, 12.395], [13.1, 6.097, 10.057], [4.419, 1.928, 8.982], [0.227, 11.061, 0.73], [9.658, 3.176, 6.28], [0.154, 13.101, 2.177]], "Ge": [[8.024, 11.861, 13.431], [10.43, 12.668, 3.959], [8.463, 6.862, 7.947], [10.438, 8.69, 3.859], [12.58, 0.558, 0.841], [6.499, 0.795, 11.449], [11.413, 11.63, 8.575], [10.692, 0.997, 7.025], [7.968, 10.769, 10.002], [1.495, 2.719, 1.399]], "Te": [[0.857, 8.234, 2.87], [7.335, 2.242, 6.911], [7.451, 11.316, 2.157], [13.51, 7.081, 12.42], [11.636, 10.199, 10.802], [4.316, 7.066, 6.702], [0.742, 11.895, 12.293], [11.688, 3.236, 12.39], [8.968, 1.235, 10.737], [12.223, 0.228, 5.088], [12.321, 10.2, 6.588], [10.526, 6.044, 13.139], [11.094, 6.344, 2.881], [1.964, 4.021, 13.085], [12.92, 2.846, 2.094], [2.963, 3.945, 3.113], [5.873, 10.666, 11.841], [2.163, 1.162, 10.144], [8.026, 8.685, 2.812], [0.596, 6.715, 5.092], [3.709, 13.269, 6.744], [5.313, 12.808, 10.094], [3.244, 9.04, 13.88], [4.422, 9.35, 5.113], [13.304, 0.575, 12.263], [4.821, 6.236, 1.842], [11.542, 10.639, 0.684], [6.494, 0.155, 0.008], [2.529, 10.761, 8.594], [6.597, 3.081, 2.982], [13.875, 3.018, 7.655], [7.917, 5.913, 5.393], [3.222, 11.693, 3.232], [10.326, 4.773, 8.377], [1.785, 8.763, 10.439], [3.087, 1.53, 5.057], [6.918, 9.554, 7.851], [6.673, 5.818, 9.604], [8.592, 11.973, 5.708], [7.854, 5.278, 0.057], [3.535, 4.039, 7.687], [13.558, 13.106, 8.671], [9.37, 2.719, 2.88]]}}, "run_times": ["a learned potential's quench at 0.5 K/ps in LAMMPS, 4 melts to a run, 4 runs (400 atoms): 4,924 to 5,473 s each on 4 vCPUs (AMD EPYC, Intel Xeon).", "a learned potential's quench of 6 small cells in LAMMPS (83 atoms): 211 s on 4 vCPUs (AMD EPYC).", "r²SCAN-D3 relaxation, 6 runs (77 to 83 atoms): 153 to 334 s each on 16 vCPUs (AMD EPYC, Intel Xeon).", "r²SCAN-D3 single point, 6 runs (77 to 83 atoms): 8 to 27 s each on 16 vCPUs (AMD EPYC, Intel Xeon).", "HSE06 single point, 6 runs (77 to 83 atoms): 36 to 76 s each on 16 vCPUs (AMD EPYC, Intel Xeon)."]}